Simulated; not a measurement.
{"series": "Sb clusters on TiN(111), with a full layer of NH in the places of the next N", "what_changes": "the number of atoms", "about": "These values are gathered from the members' own records, and the series may have further members that aren't given here. A pair of members is compared in the methods that have both. The methods disagree on it if two put it in opposite orders, each by more than any stated margin, and it's otherwise too close to tell if one is within that margin. Signs are counted likewise. A percentage is null where the mean size is within the margin. Agreement between methods doesn't show that they're right.", "quantities": [{"quantity": "binding of the last atom, against a lone adatom, in eV", "methods_and_checks": ["Slab DFT in our DFT code, on the lowest flat and heaped clusters that a search with learned potentials and DFT found. Each semilocal method relaxed those, and any hybrid's or VASP's values are single points. A positive binding is a gain. One that breaks or much stretches a bond of the slab counts as reacted, and is used only where no other was found, or where most clusters react. A cluster is heaped if an atom sits on top of others, or stands over 1.2 Å above one and clearly further from the slab, so an upright one counts. Any other is called flat, and can be tilted, puckered or even three-dimensional. Either may be a saddle. This method missed our own marks against measurements. In r²SCAN+rVV10, dimers' binding on metals had a median error of 47% (0.09 eV; always guessing the measured median gives 34%), too strong in 6 of 14, with the right sign in 10 of 11 changes over 0.1 eV. Lone atoms' binding, nearly all on metals, had a median error of 26% (0.53 eV; always guessing the measured median gives 15%), too strong in 21 of 26, with the right sign in 48 of 62 changes over 0.1 eV. Whether the flat cluster of six is the lower gave the observed wetting in 50 of 59 pairs, and wrongly said 'wets' in 9 and 'does not wet' in 0, while guessing that metals alone are wetted gets 50. No nitride, silica or passivated face was among these. The search can miss a form's lowest cluster, and the slab, its mesh or a sheet's cell can be too small. A search of twice the effort from another seed, on 25 random pairs whose surface mostly stays intact, ended over 0.1 eV lower for 8 of 129 structures and as much higher for 1 (by at most 1.2 eV, or 11% of that one's binding against free atoms). It found 6 forms that the first hadn't, and missed 3. With a denser mesh (and a metal one layer thicker) or a wider sheet, the binding per atom of 12 clusters of four against free atoms moved by at most 0.09 eV (2%). Heaped less flat moved by at most 0.11 eV (10% of its mean size), but for one case whose new search missed the lowest heap, by 2.0 eV."], "members": [{"member": "2 atoms", "note": "In RPBE a structure is from another search. Its own record lists doubts.", "r²SCAN+rVV10": 2.35, "RPBE": 2.69, "PBEsol": 1.57}, {"member": "3 atoms", "note": "In RPBE a structure is from another search. Its own record lists doubts.", "r²SCAN+rVV10": 2.28, "PBEsol": 1.91}, {"member": "4 atoms", "note": "In RPBE a structure is from another search. Its own record lists doubts.", "r²SCAN+rVV10": 2.89, "PBEsol": 2.64}, {"member": "5 atoms", "note": "In RPBE a structure is from another search. Its own record lists doubts.", "r²SCAN+rVV10": 1.66, "RPBE": 1.33, "PBEsol": 1.04}, {"member": "6 atoms", "note": "Its flat form's atoms differ in height by 1.2 Å, so that form isn't a level layer. In RPBE a structure is from another search. Its own record lists doubts.", "r²SCAN+rVV10": 1.95, "RPBE": 2.29, "PBEsol": 1.87}], "agreement": {"margin": 0.05, "all methods": {"on_each_member's_sign": {"agree": 5, "disagree": 0}, "on_each_pair's_order": {"agree": 7, "disagree": 2, "too_close_to_tell": 1}}, "PBEsol against r²SCAN+rVV10": {"on_each_member's_sign": {"agree": 5, "disagree": 0}, "on_each_pair's_order": {"agree": 7, "disagree": 2, "too_close_to_tell": 1}, "mean_difference": -0.42, "mean_absolute_difference_as_percent_of_the_mean_size": 18.9, "mean_absolute_difference_in_changes_between_members_as_percent_of_their_mean_size": 61.9}, "RPBE against r²SCAN+rVV10": {"on_each_member's_sign": {"agree": 3, "disagree": 0}, "on_each_pair's_order": {"agree": 3, "disagree": 0}, "mean_difference": 0.117, "mean_absolute_difference_as_percent_of_the_mean_size": 16.9, "mean_absolute_difference_in_changes_between_members_as_percent_of_their_mean_size": 97.1}}}, {"quantity": "heaped less flat, for the whole cluster (positive if flat is lower), in eV", "methods_and_checks": ["Slab DFT in our DFT code, on the lowest flat and heaped clusters that a search with learned potentials and DFT found. Each semilocal method relaxed those, and any hybrid's or VASP's values are single points. A positive binding is a gain. One that breaks or much stretches a bond of the slab counts as reacted, and is used only where no other was found, or where most clusters react. A cluster is heaped if an atom sits on top of others, or stands over 1.2 Å above one and clearly further from the slab, so an upright one counts. Any other is called flat, and can be tilted, puckered or even three-dimensional. Either may be a saddle. This method missed our own marks against measurements. In r²SCAN+rVV10, dimers' binding on metals had a median error of 47% (0.09 eV; always guessing the measured median gives 34%), too strong in 6 of 14, with the right sign in 10 of 11 changes over 0.1 eV. Lone atoms' binding, nearly all on metals, had a median error of 26% (0.53 eV; always guessing the measured median gives 15%), too strong in 21 of 26, with the right sign in 48 of 62 changes over 0.1 eV. Whether the flat cluster of six is the lower gave the observed wetting in 50 of 59 pairs, and wrongly said 'wets' in 9 and 'does not wet' in 0, while guessing that metals alone are wetted gets 50. No nitride, silica or passivated face was among these. The search can miss a form's lowest cluster, and the slab, its mesh or a sheet's cell can be too small. A search of twice the effort from another seed, on 25 random pairs whose surface mostly stays intact, ended over 0.1 eV lower for 8 of 129 structures and as much higher for 1 (by at most 1.2 eV, or 11% of that one's binding against free atoms). It found 6 forms that the first hadn't, and missed 3. With a denser mesh (and a metal one layer thicker) or a wider sheet, the binding per atom of 12 clusters of four against free atoms moved by at most 0.09 eV (2%). Heaped less flat moved by at most 0.11 eV (10% of its mean size), but for one case whose new search missed the lowest heap, by 2.0 eV."], "members": [{"member": "4 atoms", "note": "In RPBE a structure is from another search. Its own record lists doubts.", "r²SCAN+rVV10": -1.14, "RPBE": -1.45, "PBEsol": -1.33}, {"member": "5 atoms", "note": "In RPBE a structure is from another search. Its own record lists doubts.", "r²SCAN+rVV10": 0.31, "RPBE": -0.13, "PBEsol": 0.05}, {"member": "6 atoms", "note": "Its flat form's atoms differ in height by 1.2 Å, so that form isn't a level layer. In RPBE a structure is from another search. Its own record lists doubts.", "r²SCAN+rVV10": -1.56, "RPBE": -1.63, "PBEsol": -1.64}], "agreement": {"margin": 0.05, "all methods": {"on_each_member's_sign": {"agree": 2, "disagree": 1}, "on_each_pair's_order": {"agree": 3, "disagree": 0}}, "RPBE against r²SCAN+rVV10": {"on_each_member's_sign": {"agree": 2, "disagree": 1}, "on_each_pair's_order": {"agree": 3, "disagree": 0}, "mean_difference": -0.273, "mean_absolute_difference_as_percent_of_the_mean_size": 27.2, "mean_absolute_difference_in_changes_between_members_as_percent_of_their_mean_size": 19.8}, "PBEsol against r²SCAN+rVV10": {"on_each_member's_sign": {"agree": 2, "disagree": 0, "too_close_to_tell": 1}, "on_each_pair's_order": {"agree": 3, "disagree": 0}, "mean_difference": -0.177, "mean_absolute_difference_as_percent_of_the_mean_size": 17.6, "mean_absolute_difference_in_changes_between_members_as_percent_of_their_mean_size": 9.6}}}]}